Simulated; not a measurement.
{"series": "Adsorption of the fluorocarbons on bare bixbyite In₂O₃(111)", "what_changes": "the carbon frame", "about": "These values are gathered from the members' own records, and the series may have further members that aren't given here. A pair of members is compared in the methods that have both. The methods disagree on it if two put it in opposite orders, each by more than any stated margin, and it's otherwise too close to tell if one is within that margin. Signs are counted likewise. A percentage is null where the mean size is within the margin. Agreement between methods doesn't show that they're right.", "quantities": [{"quantity": "adsorption energy, in eV", "methods_and_checks": ["Plane-wave PAW DFT, with one adsorbate in a periodic slab's cell. A learned potential proposed the poses, r²SCAN+rVV10 relaxed the best, and the other functionals took its lowest structure, which they relaxed again on metals and left as it was elsewhere, so another form may be lower in them. Each value is for the lowest structure found in which the adsorbate stays whole, counted from the clean slab and the free adsorbate, and is negative for binding. A member that reacted in every start, or in effect in its lowest structure, is missing. Reactions weren't searched for and no barrier was calculated, so a member with no remark on a lower product may be only metastable too. Members can also differ in their cell, as each one's coverage shows, and unlike surfaces in their slab's thickness and in how fully they're ended."], "members": [{"member": "CF4", "note": "0.6 per nm²; no bond to the surface; its class is unchecked against measurements", "r²SCAN+rVV10": -0.37, "rev-vdW-DF2": -0.19, "RPBE-D3": -0.12, "HSE06-D3": -0.23, "ωB97M-V": -0.34}, {"member": "C4F6", "note": "0.6 per nm²; C bonded to the surface's O at 1.35 Å, with 1 In–O bond of the slab opened; on a denser k-mesh than usual; this state may have a partly filled band, so its energy may depend more than usual on the coverage; its class is unchecked against measurements; its own record has a doubt", "r²SCAN+rVV10": -3.06, "rev-vdW-DF2": -3.07, "RPBE-D3": -2.52}, {"member": "C4F8", "note": "0.6 per nm²; no bond to the surface; its class is unchecked against measurements", "r²SCAN+rVV10": -0.63, "rev-vdW-DF2": -0.37, "RPBE-D3": -0.26, "HSE06-D3": -0.47, "ωB97M-V": -0.62}], "agreement": {"margin": 0.05, "all methods": {"on_each_member's_sign": {"agree": 3, "disagree": 0}, "on_each_pair's_order": {"agree": 3, "disagree": 0}}, "rev-vdW-DF2 against r²SCAN+rVV10": {"on_each_member's_sign": {"agree": 3, "disagree": 0}, "on_each_pair's_order": {"agree": 3, "disagree": 0}, "mean_difference": 0.143, "mean_absolute_difference_as_percent_of_the_mean_size": 11.1, "mean_absolute_difference_in_changes_between_members_as_percent_of_their_mean_size": 10.0}, "RPBE-D3 against r²SCAN+rVV10": {"on_each_member's_sign": {"agree": 3, "disagree": 0}, "on_each_pair's_order": {"agree": 3, "disagree": 0}, "mean_difference": 0.387, "mean_absolute_difference_as_percent_of_the_mean_size": 28.6, "mean_absolute_difference_in_changes_between_members_as_percent_of_their_mean_size": 10.8}, "HSE06-D3 against r²SCAN+rVV10": {"on_each_member's_sign": {"agree": 2, "disagree": 0}, "on_each_pair's_order": {"agree": 1, "disagree": 0}, "mean_difference": 0.15, "mean_absolute_difference_as_percent_of_the_mean_size": 30.0, "mean_absolute_difference_in_changes_between_members_as_percent_of_their_mean_size": 7.7}, "ωB97M-V against r²SCAN+rVV10": {"on_each_member's_sign": {"agree": 2, "disagree": 0}, "on_each_pair's_order": {"agree": 1, "disagree": 0}, "mean_difference": 0.02, "mean_absolute_difference_as_percent_of_the_mean_size": 4.0, "mean_absolute_difference_in_changes_between_members_as_percent_of_their_mean_size": 7.7}}}]}